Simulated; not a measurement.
{"step": "SiF3I* → SiF3* + I*", "face": "CoSi(100)", "method": "r²SCAN+rVV10 single points in two plane-wave PAW programs, our DFT code and VASP 6.6.1 (at 600 eV, mostly on its GW or hard potentials, with real-space projectors and from a rough start in RPBE), on a saddle and the minima on its two sides, as rev-vdW-DF2 made them from a learned potential's path. They share the slab of 96 atoms, the k-mesh and the smearing. Both values are without spin, so that they can be compared. rev-vdW-DF2 found no moment at the saddle, though r²SCAN may have a lower, magnetic state. The minima needn't be the lowest states of the reactants and products, and a star marks what is adsorbed. This tests the programs, and says nothing of the functional's own error.", "bonded": {"before": "I to 1 Co", "top": "I to 1 Co", "after": "Si to 1 Si; I to 1 Co and 1 Si"}, "top_above_the_minimum_before_it_eV": {"our DFT code": 0.225, "VASP": 0.224, "difference": "0.001 eV, 0.4% of their mean size"}, "top_above_the_minimum_after_it_eV": {"our DFT code": 0.915, "VASP": 0.925, "difference": "0.010 eV, 1.1% of their mean size"}, "run_times": ["r²SCAN+rVV10 single point on a slab in our DFT code, with a search for lower electronic states, 3 runs (101 atoms): 178 to 394 s each on 16 vCPUs (AMD EPYC, Intel Xeon)."]}